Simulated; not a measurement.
{"property": "nucleation of a metal on a surface: a small cluster, flat against heaped", "metal": "Ru", "atoms": 6, "substrate": "bare β-Mo₂N(001)", "series": ["Ru clusters on bare β-Mo₂N(001), by the number of atoms", "Clusters of 6 atoms on bare β-Mo₂N(001), by the metal", "Clusters of 6 Ru atoms, by the substrate"], "slab": "The slab was cut from the bulk crystal, with 4 atomic layers. The lowest 2 are held at the bulk's places. Its cell has 96 atoms. In r²SCAN+rVV10 this slab is slightly lower with weak magnetic moments, which may be an artefact of the functional.", "method": "Plane-wave PAW DFT, with a dipole correction, a 3×3 k-mesh and 0.15 eV of Gaussian smearing, from which the energies are extrapolated to none. PBEsol (cutoff 510 eV) chose the structures. r²SCAN+rVV10 (510 eV) and RPBE (510 eV) relaxed those again wherever they give a value, with no wider search. All are on r²SCAN+rVV10's lattice. In the DFT code each final energy had a search for lower electronic states with collinear spins, which doesn't try every magnetic order. There is no spin–orbit, zero-point or thermal term, and no vibrations were calculated. The free atom is in each method's lowest state, which needn't be the real atom's.", "search": "The learned potentials PET-MAD-S v1.6.0 and PET-OMat-S v1.0.0 (with D3) and a third one relaxed 610 random, grown and altered starts, and any that split or came within 4.3 Å of its periodic image was dropped. PBEsol at 450 eV on a 2×2 k-mesh shifted off Γ began to relax 24 of their low structures, and went on with 8, of which 4 had the full settings. A potential also chose some of the relaxations' steps, but every structure here ends on DFT's own forces (at most 0.06 eV/Å, or 0.08 in the other relaxed methods).", "definitions": "A cluster is heaped if an atom sits on top of others, or stands over 1.2 Å above one and clearly further from the slab, so an upright one counts. Any other is called flat, and can be tilted, puckered or even three-dimensional. Either may be a saddle. One under which a bond of the slab has parted counts apart, as reacted. Reactions, alloying and defects weren't searched for. But for their difference, the energies are of the lower of flat and heaped, and a positive binding is a gain.", "known_errors": "This method missed our own marks against measurements. In r²SCAN+rVV10, dimers' binding on metals had a median error of 47% (0.09 eV; always guessing the measured median gives 34%), too strong in 6 of 14, with the right sign in 10 of 11 changes over 0.1 eV. Lone atoms' binding, nearly all on metals, had a median error of 26% (0.53 eV; always guessing the measured median gives 15%), too strong in 21 of 26, with the right sign in 48 of 62 changes over 0.1 eV. Whether the flat cluster of six is the lower gave the observed wetting in 50 of 59 pairs, and wrongly said 'wets' in 9 and 'does not wet' in 0, while guessing that metals alone are wetted gets 50. No nitride, silica or passivated face was among these. A search of twice the effort from another seed, on 25 random pairs of this sort, ended over 0.1 eV lower for 8 of 129 structures and as much higher for 1 (by at most 1.2 eV, or 11% of that one's binding against free atoms). It found 6 forms that the first hadn't, and missed 3. With a denser mesh (and a metal one layer thicker) or a wider sheet, the binding per atom of 12 clusters of four against free atoms moved by at most 0.09 eV (2%). Heaped less flat moved by at most 0.11 eV (10% of its mean size), but for one case whose new search missed the lowest heap, by 2.0 eV.", "doubts": ["Some of these results are doubtful; see the notes after them."], "note": "Its flat form's atoms differ in height by 1.1 Å, so that form isn't a level layer.", "energies_eV": {"heaped less flat, for the whole cluster (positive if flat is lower)": {"PBEsol": -0.21, "r²SCAN+rVV10": -0.28, "RPBE": -0.34}, "binding per atom, against lone adatoms": {"PBEsol": 0.43, "r²SCAN+rVV10": 0.38, "RPBE": 0.33}, "binding of the last atom, against a lone adatom": {"PBEsol": 0.49, "r²SCAN+rVV10": 0.45, "RPBE": 0.46}, "energy per atom over the bulk metal": {"PBEsol": 1.27, "r²SCAN+rVV10": 1.24, "RPBE": 1.15}, "binding per atom, against free atoms": {"PBEsol": 6.5, "r²SCAN+rVV10": 5.43, "RPBE": 4.83}, "binding against two clusters, of 4 and 2 atoms": {"PBEsol": 1.21, "r²SCAN+rVV10": 1.28, "RPBE": 1.45}, "binding against two clusters, of 3 and 3 atoms": {"PBEsol": 1.14, "r²SCAN+rVV10": 1.38, "RPBE": 1.56}}, "agreement_on_the_sign": {"heaped less flat, for the whole cluster (positive if flat is lower)": "all 3 methods agree", "binding per atom, against lone adatoms": "all 3 methods agree"}, "structures_in_PBEsol": {"surface_cell_ang": [[12.01, 0.0], [0.0, 12.01]], "flat": {"shape": "three-dimensional", "raised_atoms": 0, "distances_between_neighbours_ang": [2.44, 2.44, 2.44, 2.65, 2.65, 2.91, 2.91], "each_atom's_nearest_in_the_slab_ang": ["Mo 2.40, Mo 2.42, Mo 2.73", "N 1.92", "Mo 2.39, Mo 2.42, Mo 2.73", "Mo 2.46, Mo 2.55, Mo 2.61, Mo 2.67", "Mo 2.56", "Mo 2.46, Mo 2.55, Mo 2.60, Mo 2.67"], "heights_over_the_clean_slab's_highest_atom_but_H_ang": [1.33, 1.47, 1.33, 1.16, 2.28, 1.16], "largest_move_of_a_slab_atom_but_H_ang": 0.43, "bader_charge_e": -1.88, "atoms'_Hirshfeld_moments_muB": [0.0, 0.0, 0.0, 0.0, 0.0, 0.0], "moment_of_the_cell_muB": 0.0, "work_function_eV": 4.22, "binding_within_the_cluster_lifted_off_and_frozen_eV": 16.38, "binding_of_that_frozen_cluster_to_the_slab_eV": 22.38, "distance_to_its_periodic_image_ang": 6.5, "atoms_from_its_middle_ang": ["Ru -0.39 3.03 -0.13", "Ru -0.13 0.13 0.02", "Ru -3.03 0.39 -0.12", "Ru 2.49 0.43 -0.29", "Ru 1.49 -1.50 0.82", "Ru -0.43 -2.49 -0.30"], "nearest_slab_atoms_ang": ["N -0.45 0.44 -1.85", "Mo -1.89 1.88 -1.62", "Mo 1.23 2.06 -1.64", "Mo -2.06 -1.22 -1.64", "Mo 1.33 -1.33 -1.73", "Mo -1.82 -4.17 -1.72", "Mo 4.17 1.82 -1.72", "Mo 1.09 -4.15 -1.73", "Mo 4.15 -1.09 -1.73", "Mo -1.78 4.77 -1.71", "Mo -4.77 1.78 -1.71", "Mo 1.09 4.81 -1.73", "Mo -4.81 -1.09 -1.73", "N 2.78 -2.78 -1.58", "Mo -0.38 -2.75 -3.53", "Mo 2.74 0.38 -3.53", "N -3.46 -2.75 -1.47", "N 2.75 3.46 -1.47", "N -3.45 3.45 -1.49"]}, "heaped": {"shape": "three-dimensional", "raised_atoms": 1, "distances_between_neighbours_ang": [2.4, 2.41, 2.53, 2.54, 2.56, 2.56, 2.57, 2.66, 2.71], "each_atom's_nearest_in_the_slab_ang": ["Mo 2.57, Mo 2.59, Mo 2.59, Mo 2.68", "N 1.96", "Mo 2.43, Mo 2.60, Mo 2.74", "N 2.00", "Mo 2.43, Mo 2.51, Mo 2.72", "Mo 3.48"], "heights_over_the_clean_slab's_highest_atom_but_H_ang": [1.18, 1.5, 1.45, 1.55, 1.34, 3.08], "largest_move_of_a_slab_atom_but_H_ang": 0.43, "bader_charge_e": -1.27, "atoms'_Hirshfeld_moments_muB": [0.0, 0.0, 0.0, 0.0, 0.0, 0.0], "moment_of_the_cell_muB": 0.0, "work_function_eV": 4.15, "binding_within_the_cluster_lifted_off_and_frozen_eV": 20.27, "binding_of_that_frozen_cluster_to_the_slab_eV": 18.71, "distance_to_its_periodic_image_ang": 6.7, "atoms_from_its_middle_ang": ["Ru -0.54 -1.55 -0.50", "Ru -0.70 0.99 -0.18", "Ru 2.01 1.06 -0.24", "Ru 1.98 -1.51 -0.13", "Ru -3.35 1.28 -0.34", "Ru 0.60 -0.27 1.40"], "nearest_slab_atoms_ang": ["N -0.61 1.40 -2.09", "N 2.44 -1.80 -2.06", "Mo -2.38 -0.35 -1.87", "Mo 0.95 -0.14 -2.06", "Mo -2.19 2.77 -1.99", "Mo 0.76 -3.28 -1.94", "Mo 1.00 2.78 -1.91", "Mo -2.09 -3.21 -1.93", "Mo -5.03 2.71 -1.94", "Mo 3.84 -0.11 -1.90", "Mo -5.14 -0.16 -1.95", "Mo 3.80 2.71 -1.94", "Mo 3.87 -3.23 -2.06", "Mo -0.73 -1.84 -3.77", "N -3.68 4.34 -1.72"]}}, "lone_adatom": {"binding_against_the_free_atom_eV": {"PBEsol": 6.06, "r²SCAN+rVV10": 5.05, "RPBE": 4.5}, "in_PBEsol": {"each_atom's_nearest_in_the_slab_ang": ["Mo 2.39, Mo 2.57, Mo 2.57"], "heights_over_the_clean_slab's_highest_atom_but_H_ang": [1.29], "largest_move_of_a_slab_atom_but_H_ang": 0.14, "bader_charge_e": -0.5, "atoms'_Hirshfeld_moments_muB": [0.0], "moment_of_the_cell_muB": 0.0, "work_function_eV": 3.84}}, "free_atom's_unpaired_electrons": {"PBEsol": 4.0, "r²SCAN+rVV10": 4.0, "RPBE": 4.0}, "bulk_metal_cohesive_energy_eV": {"PBEsol": 7.77, "r²SCAN+rVV10": 6.67, "RPBE": 5.98}, "clean_slab_in_PBEsol": {"work_function_eV": 3.91}, "other_runs": "Those of the lone adatom, the clean slab and the other references are in this pair's record of two atoms, and each smaller cluster's in its own.", "notes_on_the_results": {"doubts": ["With 6 Ru a learned potential gave a lower structure that came too near its periodic image, such as an endless chain, so a larger cell may hold a lower and longer shape.", "With 1, 2, 3 and 4 Ru a reacted structure lies lower in PBEsol, so the intact ones that the energies use are only metastable.", "The clean slab is magnetic in r²SCAN+rVV10, which may be an artefact, and the energies there include whatever of that magnetism the metal quenches."]}, "run_times": ["relaxations with a learned potential, and not DFT, 5 runs (102 atoms): 1 to 27 s each on one shared H100.", "search for a cluster's structures on the learned potential PET-MAD-S v1.6.0 (102 atoms): 1,142 s on 8 vCPUs (AMD EPYC).", "search for a cluster's structures on the learned potential PET-OMat-S v1.0.0 (102 atoms): 829 s on 8 vCPUs (AMD EPYC).", "PBEsol points of a first look at a cluster, in the DFT code, 9 runs (102 atoms): 143 to 549 s each on 16 vCPUs (AMD EPYC, Intel Xeon).", "PBEsol points of a first look at a cluster (first steps chosen on PET-MAD-S v1.6.0, corrected to them), in the DFT code, 8 runs (102 atoms): 144 to 298 s each on 16 vCPUs (AMD EPYC, Intel Xeon).", "PBEsol points of a first look at a cluster (first steps chosen on PET-OMat-S v1.0.0, corrected to them), in the DFT code, 7 runs (102 atoms): 147 to 278 s each on 16 vCPUs (AMD EPYC, Intel Xeon).", "PBEsol points that relax a cluster (first steps chosen on PET-MAD-S v1.6.0, corrected to them), in the DFT code, 4 runs (102 atoms): 132 to 498 s each on 8 vCPUs (AMD EPYC, Intel Xeon).", "PBEsol points that relax a cluster, in the DFT code, 2 runs (102 atoms): 286 to 456 s each on 8 vCPUs (Intel Xeon).", "PBEsol points that relax a cluster (first steps chosen on PET-OMat-S v1.0.0, corrected to them), in the DFT code, 2 runs (102 atoms): 214 to 265 s each on 8 vCPUs (Intel Xeon).", "PBEsol points that relax a cluster, with the search for lower states, in the DFT code (102 atoms): 889 s on 32 vCPUs (Intel Xeon).", "PBEsol points that relax a cluster, with the search for lower states (first steps chosen on PET-MAD-S v1.6.0, corrected to them), in the DFT code, 2 runs (102 atoms): 372 to 430 s each on 32 vCPUs (AMD EPYC).", "PBEsol points that relax a cluster, with the search for lower states (first steps chosen on PET-OMat-S v1.0.0, corrected to them), in the DFT code (102 atoms): 631 s on 32 vCPUs (Intel Xeon).", "r²SCAN+rVV10 points that relax a cluster, with the search for lower states, in the DFT code (102 atoms): 1,464 s on 32 vCPUs (AMD EPYC).", "RPBE points that relax a cluster, with the search for lower states, in the DFT code (102 atoms): 475 s on 32 vCPUs (AMD EPYC).", "PBEsol single points of a cluster lifted off its slab, with the search for lower states, in the DFT code, 2 runs (6 atoms): 135 to 402 s each on 8 vCPUs (AMD EPYC, Intel Xeon).", "r²SCAN+rVV10 points that relax a cluster, with the search for lower states (first steps chosen on PET-OMat-S v1.0.0, corrected to them), in the DFT code (102 atoms): 1,171 s on 32 vCPUs (AMD EPYC).", "RPBE points that relax a cluster, with the search for lower states (first steps chosen on PET-OMat-S v1.0.0, corrected to them), in the DFT code (102 atoms): 1,727 s on 32 vCPUs (AMD EPYC)."]}